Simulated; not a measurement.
{"series": "Adsorption of acetone on α-Al₂O₃(0001)", "what_changes": "how the surface is ended", "about": "These values are gathered from the members' own records, and the series may have further members that aren't given here. A pair of members is compared in the methods that have both. The methods disagree on it if two put it in opposite orders, each by more than any stated margin, and it's otherwise too close to tell if one is within that margin. Signs are counted likewise. A percentage is null where the mean size is within the margin. Agreement between methods doesn't show that they're right.", "quantities": [{"quantity": "adsorption energy, in eV", "methods_and_checks": ["Plane-wave PAW DFT, with one adsorbate in a periodic slab's cell. A learned potential proposed the poses, r²SCAN+rVV10 relaxed the best, and the other functionals took its lowest structure, which they relaxed again on metals and left as it was elsewhere, so another form may be lower in them. Each value is for the lowest structure found in which the adsorbate stays whole, counted from the clean slab and the free adsorbate, and is negative for binding. A member that reacted in every start, or in effect in its lowest structure, is missing. Reactions weren't searched for and no barrier was calculated, so a member with no remark on a lower product may be only metastable too. Members can also differ in their cell, as each one's coverage shows, and unlike surfaces in their slab's thickness and in how fully they're ended."], "members": [{"member": "bare α-Al₂O₃(0001)", "note": "0.7 per nm²; O bonded to the surface's Al at 1.87 Å", "r²SCAN+rVV10": -1.75, "rev-vdW-DF2": -1.56, "RPBE-D3": -1.48, "HSE06-D3": -1.77, "ωB97M-V": -1.72}, {"member": "fluorinated α-Al₂O₃(0001), with 15.3 bridging F per nm²", "note": "0.7 per nm²; no bond to the surface; its class is unchecked against measurements", "r²SCAN+rVV10": -0.34, "rev-vdW-DF2": -0.28, "RPBE-D3": -0.3, "HSE06-D3": -0.35, "ωB97M-V": -0.35}, {"member": "hydroxylated α-Al₂O₃(0001), with 15.3 bridging OH per nm²", "note": "0.7 per nm²; hydrogen-bonded; its class is unchecked against measurements", "r²SCAN+rVV10": -0.64, "rev-vdW-DF2": -0.57, "RPBE-D3": -0.6, "HSE06-D3": -0.64, "ωB97M-V": -0.65}], "agreement": {"margin": 0.05, "all methods": {"on_each_member's_sign": {"agree": 3, "disagree": 0}, "on_each_pair's_order": {"agree": 3, "disagree": 0}}, "rev-vdW-DF2 against r²SCAN+rVV10": {"on_each_member's_sign": {"agree": 3, "disagree": 0}, "on_each_pair's_order": {"agree": 3, "disagree": 0}, "mean_difference": 0.107, "mean_absolute_difference_as_percent_of_the_mean_size": 11.7, "mean_absolute_difference_in_changes_between_members_as_percent_of_their_mean_size": 9.2}, "RPBE-D3 against r²SCAN+rVV10": {"on_each_member's_sign": {"agree": 3, "disagree": 0}, "on_each_pair's_order": {"agree": 3, "disagree": 0}, "mean_difference": 0.117, "mean_absolute_difference_as_percent_of_the_mean_size": 12.8, "mean_absolute_difference_in_changes_between_members_as_percent_of_their_mean_size": 16.3}, "HSE06-D3 against r²SCAN+rVV10": {"on_each_member's_sign": {"agree": 3, "disagree": 0}, "on_each_pair's_order": {"agree": 3, "disagree": 0}, "mean_difference": -0.01, "mean_absolute_difference_as_percent_of_the_mean_size": 1.1, "mean_absolute_difference_in_changes_between_members_as_percent_of_their_mean_size": 1.4}, "ωB97M-V against r²SCAN+rVV10": {"on_each_member's_sign": {"agree": 3, "disagree": 0}, "on_each_pair's_order": {"agree": 3, "disagree": 0}, "mean_difference": 0.00333, "mean_absolute_difference_as_percent_of_the_mean_size": 1.8, "mean_absolute_difference_in_changes_between_members_as_percent_of_their_mean_size": 2.8}}}]}